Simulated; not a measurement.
{"material": "amorphous Si₅₅Al₄₅ oxide", "family": "silicate, aluminate and oxynitride glasses", "design": {"Al": 45, "Mg": 0, "Sr": 0, "La": 0, "Y": 0, "Sc": 0, "Ta": 0, "Ti": 0, "nitrogen": 0}, "nominal_atomic_percent": {"Si": 19.82, "Al": 16.22, "O": 63.96}, "method": "One small cell of this glass, which a learned potential quenched from the melt. r²SCAN in the DFT code relaxed the atoms without spin, in a cell whose volume the potential had set, and HSE06 was run on the result. A gap lies between a cell's highest filled and lowest empty levels at Γ, so tail and defect states count. The formation energy is from the elements' crystals and O₂ and N₂ molecules, with no correction. The quench is many orders of magnitude faster than any real melt's, and the glass has no hydrogen or pores, so a deposited film may be denser or lighter. This composition may crystallise or unmix when it is really melted.", "check_against_measurements": "None of these values has been checked against measurements.", "atoms_in_the_cell": {"Al": 14, "O": 53, "Si": 16}, "shows_crystalline_order": false, "formation_energy_ev_per_atom": -2.982, "r2scan_gap_ev": 4.91, "hse06_gap_ev": 6.033, "relaxation": {"converged": true, "steps": 6, "energy_change_ev": -0.095, "largest_force_left_ev_per_angstrom": 0.016}, "structure_from_the_learned_potential": {"cubic_cell_side_angstrom": 10.45, "positions_angstrom": {"Al": [[2.653, 10.403, 2.202], [9.487, 4.551, 1.816], [3.277, 2.747, 3.522], [6.393, 4.115, 1.225], [7.484, 9.216, 5.142], [3.941, 10.063, 7.804], [10.418, 9.704, 1.462], [8.078, 2.648, 8.083], [5.52, 7.648, 6.752], [3.505, 8.1, 9.444], [5.415, 0.39, 2.859], [0.316, 2.775, 8.043], [7.528, 9.325, 2.218], [8.13, 1.834, 2.108]], "O": [[10.426, 1.65, 4.651], [5.976, 6.016, 6.965], [10.279, 5.14, 0.39], [5.929, 4.164, 2.905], [2.866, 9.883, 9.264], [3.107, 1.959, 9.979], [2.812, 10.365, 6.577], [1.979, 1.421, 3.129], [9.385, 3.802, 8.815], [9.431, 2.296, 6.897], [7.552, 2.241, 3.704], [8.236, 7.693, 4.716], [0.78, 1.404, 8.995], [9.791, 0.933, 2.174], [0.291, 7.036, 3.86], [1.639, 3.402, 7.21], [4.952, 7.993, 5.172], [4.56, 7.925, 0.314], [0.19, 5.931, 8.186], [8.556, 6.598, 9.539], [2.314, 5.803, 6.588], [6.757, 9.054, 6.755], [9.537, 8.97, 0.131], [5.425, 0.331, 8.153], [4.951, 1.905, 3.852], [2.915, 7.288, 3.635], [7.856, 0.932, 8.318], [8.107, 3.441, 1.302], [4.017, 9.588, 3.172], [4.389, 8.323, 7.924], [7.012, 0.496, 1.695], [2.85, 3.717, 4.863], [4.169, 0.826, 1.547], [1.293, 8.157, 7.185], [5.386, 7.321, 2.664], [0.175, 10.446, 6.696], [1.47, 0.224, 0.788], [9.158, 8.74, 2.622], [8.37, 0.203, 5.425], [0.066, 3.385, 2.644], [6.103, 5.695, 0.592], [2.399, 6.843, 9.141], [4.213, 4.05, 7.105], [6.216, 3.748, 5.469], [7.33, 8.953, 9.118], [8.796, 5.934, 2.665], [5.525, 2.855, 0.401], [3.365, 3.287, 1.875], [7.172, 8.05, 0.98], [6.547, 9.613, 3.668], [1.426, 9.206, 4.795], [6.743, 3.676, 7.949], [1.394, 8.997, 2.354]], "Si": [[1.579, 6.657, 7.766], [4.368, 8.032, 3.704], [9.692, 5.384, 9.379], [5.786, 4.417, 6.907], [9.651, 1.0, 5.887], [9.167, 7.25, 3.493], [1.454, 9.543, 6.358], [1.51, 8.048, 3.702], [4.072, 2.332, 0.784], [2.752, 4.214, 6.405], [6.217, 3.077, 4.028], [0.367, 1.906, 3.137], [2.0, 0.784, 9.801], [6.885, 10.134, 8.095], [8.274, 8.106, 10.082], [5.706, 7.139, 1.091]]}}, "structure_relaxed_by_dft": {"cubic_cell_side_angstrom": 10.45, "positions_angstrom": {"Al": [[2.654, 10.416, 2.206], [9.481, 4.555, 1.822], [3.287, 2.795, 3.507], [6.371, 4.129, 1.236], [7.481, 9.211, 5.143], [3.949, 10.058, 7.808], [10.41, 9.707, 1.465], [8.081, 2.641, 8.043], [5.497, 7.628, 6.749], [3.505, 8.083, 9.443], [5.402, 0.413, 2.872], [0.33, 2.773, 8.018], [7.523, 9.335, 2.217], [8.125, 1.839, 2.105]], "O": [[10.445, 1.632, 4.657], [5.977, 6.008, 6.961], [10.274, 5.13, 0.389], [5.914, 4.189, 2.911], [2.854, 9.88, 9.257], [3.116, 1.959, 9.965], [2.824, 10.366, 6.582], [1.979, 1.436, 3.121], [9.388, 3.788, 8.806], [9.444, 2.287, 6.878], [7.537, 2.235, 3.691], [8.223, 7.685, 4.71], [0.78, 1.409, 8.999], [9.795, 0.944, 2.177], [0.285, 7.02, 3.825], [1.657, 3.389, 7.198], [4.904, 7.979, 5.175], [4.568, 7.957, 0.32], [0.209, 5.905, 8.191], [8.57, 6.601, 9.539], [2.35, 5.811, 6.618], [6.715, 9.074, 6.741], [9.523, 8.989, 0.122], [5.415, 0.346, 8.21], [4.946, 1.931, 3.833], [2.913, 7.266, 3.591], [7.87, 0.919, 8.284], [8.095, 3.453, 1.308], [4.009, 9.587, 3.183], [4.374, 8.317, 7.92], [7.024, 0.496, 1.676], [2.871, 3.76, 4.855], [4.162, 0.826, 1.545], [1.317, 8.147, 7.221], [5.397, 7.319, 2.675], [0.193, 10.433, 6.705], [1.474, 0.221, 0.78], [9.154, 8.754, 2.623], [8.389, 0.184, 5.43], [0.052, 3.398, 2.676], [6.085, 5.705, 0.582], [2.397, 6.828, 9.178], [4.218, 4.034, 7.12], [6.218, 3.737, 5.477], [7.316, 8.941, 9.109], [8.763, 5.946, 2.644], [5.531, 2.848, 0.411], [3.361, 3.298, 1.853], [7.175, 8.049, 0.981], [6.551, 9.641, 3.669], [1.44, 9.154, 4.82], [6.744, 3.671, 7.963], [1.393, 9.013, 2.369]], "Si": [[1.599, 6.648, 7.794], [4.354, 8.02, 3.701], [9.702, 5.378, 9.378], [5.784, 4.409, 6.908], [9.667, 0.976, 5.895], [9.16, 7.249, 3.485], [1.475, 9.518, 6.385], [1.509, 8.029, 3.698], [4.071, 2.338, 0.774], [2.769, 4.223, 6.409], [6.219, 3.098, 4.024], [0.372, 1.917, 3.145], [2.006, 0.791, 9.792], [6.868, 10.136, 8.098], [8.274, 8.102, 10.076], [5.699, 7.142, 1.097]]}}, "run_times": ["a learned potential's quench at 7 K/ps in LAMMPS, 4 melts to a run, 4 runs (397 to 402 atoms): 3,288 to 3,925 s each on 4 vCPUs (AMD EPYC).", "a learned potential's quench of 6 small cells in LAMMPS (78 atoms): 191 s on 4 vCPUs (Intel Xeon).", "r²SCAN relaxation, 6 runs (78 to 83 atoms): 31 to 54 s each on 16 vCPUs (AMD EPYC, Intel Xeon).", "r²SCAN single point, 6 runs (78 to 83 atoms): 5 to 22 s each on 16 vCPUs (AMD EPYC, Intel Xeon).", "HSE06 single point, 6 runs (78 to 83 atoms): 13 to 36 s each on 16 vCPUs (AMD EPYC, Intel Xeon)."]}